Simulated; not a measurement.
{"formula": "SrNb3S6", "space_group": "P6_3/mcm", "property": "Bader charges", "method": {"name": "r²SCAN, with Bader's analysis of the density", "program": "our DFT code", "known_error": "In our tests on over 100 crystals, our DFT code's and VASP's mean charges of an element differed by 0.01 e in the median, and by about 0.3 e at most, in perchlorates, where our DFT code's match a calculation with all the electrons."}, "notes": ["A Bader charge is not an oxidation state: in a salt it's usually smaller, and in an alloy it also counts how the atoms share the space.", "Our own script averages the atoms' charges, and gives any maximum of the density on a bond between two like atoms of a non-metal or metalloid to those atoms.", "Electrons between the atoms, as in an electride, count as an atom's unless the density has a maximum there."], "values": {"mean_charges_e": {"Sr": 1.58, "Nb": 1.62, "S": -1.07}, "mean_basin_volumes_Å3": {"Sr": 20.8, "Nb": 13.1, "S": 26.5}}, "structure": {"cell": {"a": 5.846, "c": 15.067}, "sites": [["Sr", "2b", 0, 0, 0], ["Nb", "2a", 0, 0, 0.25], ["Nb", "4c", "1/3", "2/3", 0.25], ["S", "12k", 0.336, 0, 0.1473]], "relaxed_in": "r²SCAN", "starting_structure": "a guess, made by putting other elements into another crystal's structure, and relaxing or resizing it with learned potentials"}, "ground_state": {"method": "r²SCAN", "program": "our DFT code", "energy_above_hull_meV_per_atom": 0, "magnetic_order": "none"}, "run_times": {"this_property": ["Our DFT code, r²SCAN single point with Bader charges (20 atoms, 324 k-points): 15 s on 16 vCPUs (AMD EPYC)."]}}